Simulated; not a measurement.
{"formula": "Sr3B2Se6", "space_group": "C2/c", "property": "phonon spectrum", "method": {"name": "harmonic phonons by finite displacements in r²SCAN+rVV10", "program": "The DFT code for the forces and phonopy 4.13 for the interpolation, with our own scripts for the force constants and sums", "known_error": "In our tests of r²SCAN on insulators without moments, the highest optical frequency at Γ, without any longitudinal shift, was typically 1.3% from the measured one (91 crystals) and the entropy at 298 K 1.2% (62), with nine in ten within about 6 and 4%, but one soft polar mode was 30% too low."}, "notes": ["The force constants are from frozen waves at 6 distinct wavevectors, on a superlattice that is at least 12 Å across.", "The LO–TO splitting is from Born charges and ε∞ found by perturbation theory with r²SCAN.", "The optical frequencies at Γ are without the shift of the longitudinal modes.", "The sums over the modes are given whether or not the crystal survives to each temperature, and leave out anharmonicity and thermal expansion.", "An instability between the calculated wavevectors could be missed, as could a weak one to a uniform strain.", "The Debye temperature is that of a Debye spectrum with the same mean frequency, and can lie far from the usual one, which rests on the sound waves.", "The dispersion's lines are in the reciprocal axes of the conventional cell, and run from Γ up to the wave that doubles the primitive cell. A point with * is interpolated, which is least sure for the lowest branches, and can make a real mode imaginary. At ζ = 0 the longitudinal modes have their shift for that direction.", "Wavevectors q are in the reciprocal axes of the conventional cell.", "The remaining notes are on the crystal's structure and ground state.", "The gap in r²SCAN+rVV10 is typically 20 to 30% too narrow, by our tests."], "values": {"has_imaginary_modes": false, "highest_frequency_cm-1": 769, "optical_frequencies_at_gamma_cm-1": [33, 46, 48, 52, 54, 56, 60, 60, 62, 68, 70, 74, 79, 80, 83, 85, 92, 95, 99, 104, 106, 107, 109, 110, 111, 116, 117, 118, 119, 120, 122, 122, 127, 131, 132, 134, 139, 140, 143, 164, 171, 178, 178, 186, 186, 188, 190, 256, 257, 258, 259, 388, 393, 393, 398, 691, 691, 692, 695, 751, 752, 753, 764], "highest_longitudinal_frequency_at_gamma_cm-1": 769, "frequencies_at_zone_boundary_cm-1": {"q = (0, 0, 1/2)": [20, 20, 26, 26, 37, 37, 57, 57, 59, 59, 59, 59, 63, 63, 79, 79, 85, 85, 92, 92, 95, 95, 106, 106, 109, 109, 110, 110, 116, 116, 119, 119, 122, 122, 128, 128, 132, 132, 140, 140, 145, 145, 167, 167, 182, 182, 186, 186, 189, 189, 257, 257, 258, 258, 390, 390, 397, 397, 691, 691, 695, 695, 753, 753, 763, 763], "q = (1/2, 1/2, 0)": [45, 48, 53, 54, 56, 58, 58, 61, 64, 65, 71, 78, 79, 80, 84, 86, 88, 89, 93, 95, 95, 98, 100, 101, 104, 106, 106, 110, 114, 116, 117, 117, 120, 124, 126, 129, 130, 130, 138, 140, 144, 145, 169, 171, 172, 175, 183, 185, 186, 189, 256, 256, 257, 258, 389, 389, 393, 395, 686, 693, 698, 708, 748, 752, 761, 765], "q = (1/2, 1/2, 1/2)": [46, 51, 53, 53, 56, 57, 57, 61, 63, 63, 74, 75, 79, 81, 82, 87, 88, 91, 94, 95, 96, 98, 99, 100, 103, 105, 108, 109, 113, 115, 116, 118, 122, 124, 125, 128, 130, 133, 137, 140, 143, 145, 169, 171, 172, 175, 183, 185, 187, 188, 256, 256, 257, 258, 388, 391, 392, 395, 686, 693, 699, 708, 748, 753, 760, 765], "q = (1, 0, 0)": [51, 58, 59, 60, 61, 65, 66, 68, 69, 71, 72, 74, 76, 85, 85, 88, 90, 90, 90, 93, 94, 97, 97, 98, 100, 101, 104, 106, 109, 112, 112, 114, 115, 116, 118, 124, 130, 136, 145, 149, 157, 158, 162, 174, 177, 178, 184, 186, 187, 189, 257, 257, 258, 258, 391, 391, 395, 395, 685, 690, 695, 701, 758, 762, 765, 767], "q = (1, 0, 1/2)": [54, 54, 60, 60, 64, 64, 66, 66, 69, 69, 72, 72, 80, 80, 87, 87, 91, 91, 92, 92, 97, 97, 97, 97, 99, 99, 106, 106, 110, 110, 112, 112, 116, 116, 121, 121, 136, 136, 144, 144, 158, 158, 168, 168, 178, 178, 185, 185, 188, 188, 257, 257, 258, 258, 391, 391, 395, 395, 687, 687, 699, 699, 761, 761, 766, 766]}, "dispersion_cm-1": {"(ζ, 0, 0)": {"ζ = 0": [0, 0, 0, 33, 46, 48, 52, 54, 56, 60, 60, 62, 68, 70, 74, 79, 80, 83, 85, 92, 95, 99, 106, 107, 109, 110, 110, 111, 116, 117, 118, 119, 120, 122, 124, 131, 131, 132, 139, 140, 143, 164, 166, 171, 178, 181, 186, 186, 190, 190, 256, 257, 258, 259, 388, 393, 393, 398, 691, 691, 694, 695, 752, 753, 755, 764], "ζ = 1/2*": [31, 36, 43, 47, 54, 56, 60, 62, 63, 64, 70, 73, 73, 77, 78, 82, 82, 86, 91, 93, 94, 97, 99, 100, 105, 105, 105, 107, 113, 116, 116, 118, 118, 119, 120, 122, 130, 132, 140, 147, 161, 161, 166, 173, 175, 178, 186, 188, 189, 189, 257, 258, 258, 258, 389, 392, 394, 397, 687, 690, 694, 699, 756, 757, 760, 766], "ζ = 1": [51, 58, 59, 60, 61, 65, 66, 68, 69, 71, 72, 74, 76, 85, 85, 88, 90, 90, 90, 93, 94, 97, 97, 98, 100, 101, 104, 106, 109, 112, 112, 114, 115, 116, 118, 124, 130, 136, 145, 149, 157, 158, 162, 174, 177, 178, 184, 186, 187, 189, 257, 257, 258, 258, 391, 391, 395, 395, 685, 690, 695, 701, 758, 762, 765, 767]}, "(0, ζ, 0)": {"ζ = 0": [0, 0, 0, 33, 46, 48, 52, 54, 56, 60, 60, 62, 68, 70, 74, 79, 80, 83, 85, 92, 95, 99, 104, 106, 109, 109, 110, 113, 116, 118, 119, 120, 122, 122, 127, 131, 132, 134, 137, 139, 142, 143, 164, 175, 178, 178, 186, 188, 190, 190, 256, 258, 258, 259, 388, 393, 393, 398, 691, 691, 692, 706, 751, 753, 764, 766], "ζ = 1/2*": [46, 52, 57, 57, 60, 63, 65, 65, 66, 70, 71, 73, 73, 77, 80, 84, 86, 86, 89, 91, 97, 101, 101, 102, 102, 105, 108, 112, 113, 117, 117, 118, 120, 122, 125, 127, 128, 134, 137, 139, 140, 146, 169, 170, 172, 175, 183, 185, 187, 191, 256, 257, 257, 257, 388, 391, 392, 395, 689, 691, 702, 704, 753, 754, 758, 762], "ζ = 1": [51, 58, 59, 60, 61, 65, 66, 68, 69, 71, 72, 74, 76, 85, 85, 88, 90, 90, 90, 93, 94, 97, 97, 98, 100, 101, 104, 106, 109, 112, 112, 114, 115, 116, 118, 124, 130, 136, 145, 149, 157, 158, 162, 174, 177, 178, 184, 186, 187, 189, 257, 257, 258, 258, 391, 391, 395, 395, 685, 690, 695, 701, 758, 762, 765, 767]}, "(0, 0, ζ)": {"ζ = 0": [0, 0, 0, 33, 46, 48, 52, 54, 56, 60, 60, 62, 68, 70, 74, 79, 82, 83, 85, 92, 95, 99, 104, 107, 109, 110, 111, 111, 117, 118, 118, 119, 120, 122, 126, 131, 132, 134, 139, 140, 143, 148, 164, 171, 178, 185, 186, 186, 188, 190, 256, 257, 258, 259, 388, 393, 393, 398, 691, 691, 695, 695, 752, 753, 762, 764], "ζ = 1/4*": [11, 13, 19, 30, 37, 53, 55, 55, 55, 58, 60, 62, 63, 67, 77, 80, 83, 85, 87, 92, 94, 98, 105, 107, 109, 109, 110, 110, 117, 117, 118, 120, 121, 122, 127, 130, 131, 133, 140, 140, 144, 147, 165, 169, 179, 184, 186, 186, 189, 190, 257, 257, 258, 259, 388, 391, 395, 398, 691, 691, 695, 695, 752, 753, 762, 764], "ζ = 1/2": [20, 20, 26, 26, 37, 37, 57, 57, 59, 59, 59, 59, 63, 63, 79, 79, 85, 85, 92, 92, 95, 95, 106, 106, 109, 109, 110, 110, 116, 116, 119, 119, 122, 122, 128, 128, 132, 132, 140, 140, 145, 145, 167, 167, 182, 182, 186, 186, 189, 189, 257, 257, 258, 258, 390, 390, 397, 397, 691, 691, 695, 695, 753, 753, 763, 763]}}, "density_of_states": {"bin_width_cm-1": 40, "percent_of_modes": [2, 20, 28, 14, 12, 0, 6, 0, 0, 6, 0, 0, 0, 0, 0, 0, 0, 6, 3, 3]}, "mean_frequency_cm-1": 209, "mean_frequency_by_element_cm-1": {"Sr": 105, "B": 582, "Se": 138}, "debye_temperature_of_the_mean_frequency_K": 402, "widest_gap_cm-1": 287, "branch_groups": [{"branches": 50, "range_cm-1": [0, 192], "kinetic_energy_percent": {"Se": 63, "Sr": 36}}, {"branches": 4, "range_cm-1": [256, 259], "kinetic_energy_percent": {"Se": 100}}, {"branches": 4, "range_cm-1": [387, 398], "kinetic_energy_percent": {"B": 95}}, {"branches": 4, "range_cm-1": [685, 708], "kinetic_energy_percent": {"B": 93}}, {"branches": 4, "range_cm-1": [748, 769], "kinetic_energy_percent": {"B": 94}}], "zero_point_energy_meV_per_atom": 39.0, "vibrational_free_energy_meV_per_atom": {"50 K": 38, "100 K": 33, "200 K": 11, "298 K": -21, "600 K": -160, "1000 K": -401}, "vibrational_entropy_J_per_K_mol_atoms": {"50 K": 5.3, "100 K": 14.3, "200 K": 26.9, "298 K": 35.4, "600 K": 51.6, "1000 K": 64.0}, "isochoric_heat_capacity_J_per_K_mol_atoms": {"50 K": 9.5, "100 K": 16.0, "200 K": 20.3, "298 K": 22.1, "600 K": 24.0, "1000 K": 24.6}, "isochoric_specific_heat_at_298_K_J_per_g_K": 0.32, "mean_on_site_force_constant_N_per_m": {"Sr": 65, "B": 241, "Se": 133}, "rms_displacement_along_one_axis_at_298_K_Å": {"Sr": 0.113, "B": 0.108, "Se": 0.112}, "rms_displacement_along_one_axis_at_0_K_Å": {"Sr": 0.046, "B": 0.062, "Se": 0.046}, "rms_displacement_by_axis_at_298_K_Å": {"Sr": {"a": 0.109, "b": 0.118, "c": 0.116}, "B": {"a": 0.11, "b": 0.104, "c": 0.108}, "Se": {"a": 0.119, "b": 0.101, "c": 0.109}}}, "structure": {"cell": {"a": 10.536, "b": 6.936, "c": 16.098, "beta": 102.89}, "sites": [["Sr", "4e", 0, 0.0246, 0.25], ["Sr", "8f", 0.162, 0.4842, 0.5865], ["B", "8f", 0.1379, 0.3873, 0.8654], ["Se", "8f", 0.0717, 0.1884, 0.9328], ["Se", "8f", 0.1108, 0.3428, 0.3935], ["Se", "8f", 0.2229, 0.2946, 0.7773]], "relaxed_in": "r²SCAN+rVV10", "starting_structure": "a guess, made by putting other elements into another crystal's structure, and relaxing or resizing it with learned potentials"}, "ground_state": {"method": "r²SCAN+rVV10", "program": "dft", "energy_above_hull_meV_per_atom": 16, "magnetic_order": "none"}, "notes_on_the_results": {"notes": ["The zone's boundary is listed only where a wave doubles the cell. The softest mode there has 64% of its kinetic energy on Se and 33% on Sr, and moves the atoms mostly along b."]}, "run_times": {"this_property": ["r²SCAN+rVV10 single point, 152 runs: from 18 s (22 atoms, 64 k-points) to 2.3 min (44 atoms, 32 k-points) on 16 vCPUs, summing to 2.9 h.", "r²SCAN DFPT permittivity and Born charges with their ground state (22 atoms, 30 k-points, further k-points of its own for the field's response): 51 s on 16 vCPUs (Intel Xeon).", "phonopy, phonon spectrum and thermal properties from given force constants (22 atoms): 5 s on 4 vCPUs (AMD EPYC).", "phonopy, phonon density of states from given force constants (22 atoms): 2 s on 4 vCPUs (AMD EPYC).", "phonopy, phonon dispersion from given force constants (22 atoms): 2 s on 4 vCPUs (AMD EPYC).", "Together these used 46 vCPU-hours."]}}